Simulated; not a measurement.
{"formula": "Ba(AsF6)2", "space_group": "P1", "property": "lattice thermal conductivity", "of": {"temperature_K": 300}, "method": {"name": "the phonons' Boltzmann equation with three-phonon, four-phonon and isotope scattering, and wave-like tunnelling between branches, on forces from r²SCAN+rVV10", "program": "The DFT code, phono3py 4.13 and FourPhonon 1.3, with our own scripts for the force constants", "known_error": "Our test against measurement left out runs that failed such a check."}, "notes": ["The crystal is taken as perfectly ordered, and any mixing of its elements on one kind of site, as in a solid solution, would usually lower the conductivity, and greatly if their masses differ widely.", "An element's sites are numbered in the order in which the structure lists them.", "Wavevectors q are in the reciprocal axes of the conventional cell.", "The remaining notes are on the crystal's structure and ground state.", "The gap of a halide in r²SCAN+rVV10 is typically 25 to 35% too narrow, by our tests."], "caution": "Some of these results are doubtful; see the notes after them.", "structure": {"cell": {"a": 4.907, "b": 5.307, "c": 9.556, "alpha": 76.6, "beta": 74.54, "gamma": 62.52}, "sites": [["Ba", "1a", 0, 0, 0], ["As", "1a", 0.4859, 0.5433, 0.2646], ["As", "1a", 0.9002, 0.6747, 0.7371], ["F", "1a", 0.0508, 0.512, 0.9065], ["F", "1a", 0.1001, 0.8836, 0.7138], ["F", "1a", 0.0845, 0.7476, 0.2861], ["F", "1a", 0.2105, 0.407, 0.652], ["F", "1a", 0.4546, 0.4612, 0.0965], ["F", "1a", 0.4509, 0.2412, 0.3538], ["F", "1a", 0.5191, 0.8523, 0.1496], ["F", "1a", 0.5228, 0.6446, 0.4104], ["F", "1a", 0.5892, 0.9331, 0.8489], ["F", "1a", 0.6913, 0.4653, 0.7942], ["F", "1a", 0.7356, 0.8453, 0.5885], ["F", "1a", 0.8889, 0.3548, 0.2093]], "relaxed_in": "r²SCAN+rVV10", "starting_structure": "a guess, made by putting other elements into another crystal's structure, and relaxing or resizing it with learned potentials"}, "values": {"conductivity_W_per_m_K": null}, "ground_state": {"method": "r²SCAN+rVV10", "program": "dft", "energy_above_hull_meV_per_atom": 0, "magnetic_order": "none"}, "notes_on_the_results": {"notes": ["The conductivity isn't settled, since much of the heat would pass by tunnelling between modes, which this method overestimates in a crystal of weakly bound layers, chains or molecules.", "The solution itself came to 0.53 W/(m K), as a mean over directions. That and the figures below may be far off, and count as no values. The force constants were fitted to the forces in 296 randomly displaced supercells, with Born charges found by perturbation theory with r²SCAN.", "By direction, the solution came to 0.58 W/(m K) along a, 0.58 along b and 0.43 along c, and its principal values are 0.42, 0.57 and 0.59. The lowest lies 16° from c. The lowest isn't settled, since much of it is tunnelling between modes, which this method overestimates across weakly bound layers or chains.", "The heat capacity is 2.30 MJ/(m³ K). In displacements as large as classical thermal motion's, the cubic forces are 15% of the harmonic ones. The strongest bonds set that figure, which says little of a loosely held atom. Over all the modes, most of which carry little heat, the phonons' widths are on average 7.1% of their frequencies, and would be 3.2% without four-phonon scattering. Four-phonon collisions make 28% of the scattering of those that carry the heat.", "Half of the heat is carried by phonons below 31 cm⁻¹, and nine tenths below 386, in a spectrum that reaches 781 and whose widest gap runs from 260 to 348. Half is carried by free paths of over 4.0 nm, in modes that hold 1.0% of the heat capacity. Half is carried by phonons that are faster than 1.4 km/s, and half by those that live longer than 2.5 ps. These medians follow whichever modes still carry the heat, so more scattering can raise them.", "By frequency, in steps of 50 cm⁻¹ from zero, the shares of the heat are 72, 10, 3, 0, 0, 0, 0, 7 and 4%, with 3% above 450. By branch, counted from the lowest at each wavevector, the first 6 carry 20, 26, 26, 3, 3 and 1%, and the other 39 together 20%.", "These are the 8 modes with the largest shares of the heat on this mesh of 495 wavevectors, each with its number of equivalent wavevectors, its frequency, speed and lifetime, and their joint share: branch 3 at q = (1/11, 0, 1/11), ×2, 21 cm⁻¹, 2.8 km/s, 7.6 ps, 2.7%; branch 3 at q = (1/11, 1/9, 1/11), ×2, 23 cm⁻¹, 2.8 km/s, 6.5 ps, 2.5%; branch 3 at q = (0, 1/9, 0), ×2, 25 cm⁻¹, 3.0 km/s, 5.8 ps, 2.4%; branch 3 at q = (0, 0, 1/5), ×2, 20 cm⁻¹, 2.5 km/s, 6.3 ps, 1.9%; branch 2 at q = (1/11, 1/9, 1/11), ×2, 13 cm⁻¹, 1.7 km/s, 12 ps, 1.7%; branch 1 at q = (0, 1/9, 0), ×2, 9 cm⁻¹, 1.5 km/s, 13 ps, 1.5%; branch 2 at q = (1/11, 0, 1/11), ×2, 11 cm⁻¹, 1.5 km/s, 15 ps, 1.4%; branch 1 at q = (1/11, 1/9, 1/11), ×2, 11 cm⁻¹, 1.4 km/s, 14 ps, 1.4%. The modes nearest Γ also stand for the longer waves that the mesh misses, so their shares, and those of the lowest frequencies, depend on the mesh. The four-phonon rates are sampled at random, so the lifetime and share of a mode that is scattered mostly that way can be far off.", "It would be 32% higher without four-phonon scattering, the same with one isotope of each element, and the same by relaxation times. Tunnelling between modes gives 43% of it, or 0.23 W/(m K), which is left out of the shares of the heat above. Our own correction for the longest sound waves, which phono3py's mesh samples poorly, gives 8% of the conductivity. In grains of 100 nm, whose walls scatter every phonon, it is 0.51 W/(m K), or 96% as much. That includes 0.23 W/(m K) of tunnelling, which was calculated again with the walls' scattering added to the modes' widths. Of the heat in those grains, tunnelling aside, half is carried below 33 cm⁻¹ and nine tenths below 389, and the lowest three branches carry 71%. Tunnelling isn't calculated again for the mean values without four-phonon scattering and with one isotope of each element, but is held at 0.23 W/(m K).", "By the fitted force constants, the lowest optical mode at Γ is 43 cm⁻¹, with 64% of its kinetic energy on F (12% on F11 and 11% on F4) and 33% on As (20% on As2 and 12% on As1); and the lowest mode of the waves that double the cell, at q = (0, 0, 1/2), is 10 cm⁻¹, with 44% of its kinetic energy on F, 29% on As (15% on As1 and 14% on As2) and 27% on Ba. Under 40 cm⁻¹ the fit can be off by tens of cm⁻¹, and can hide a weak instability. A mode can be low because its atoms are heavy, so these shares needn't show which atom is held most loosely.", "At 300 K its phonons are strongly damped. Heat then also shifts their frequencies, which is left out, and can change the value by a third or more.", "In its harmonic spectrum, by frozen waves, a mode at Γ or on the zone's boundary is too soft, beside the calculation's noise, to be sure of its frequency or that it's real."]}, "run_times": {"this_property": ["Drawing of randomly displaced supercells: 5 s on 4 vCPUs (AMD EPYC).", "r²SCAN+rVV10 single point, 254 runs: from 6 s (75 atoms, 4 k-points) to 17 s (75 atoms, 6 k-points) on 16 vCPUs, summing to 43 min.", "r²SCAN+rVV10 single point, 46 runs (45 atoms, 6 k-points): 17 to 22 s each on 4 vCPUs (AMD EPYC), summing to 15 min.", "r²SCAN DFPT permittivity and Born charges with their ground state (15 atoms, 60 k-points, further k-points of its own for the field's response): 15 s on 16 vCPUs (AMD EPYC).", "phono3py and FourPhonon, phonon Boltzmann transport with three-phonon scattering and randomly sampled four-phonon processes, after a fit of force constants to given forces (15 atoms, 495 three-phonon q-points): 22 min on 32 vCPUs (AMD EPYC).", "Together these used 24 vCPU-hours."]}}